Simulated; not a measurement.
{"formula": "Fr2AgCmCl6", "space_group": "Fm-3m", "property": "orbital make-up of the electronic states", "method": {"name": "r²SCAN+rVV10, with Löwdin's projections of the states", "program": "our DFT code", "known_error": "In our tests on 61 crystals, our DFT code and VASP agreed within 0.05 eV on a centre and 1 point on a share nine times in ten, but another choice of orbitals often changes a share by 10 to 60% of itself, and typically moves a centre by 0.1 eV, or by 0.3 for an early metal's d and 0.7 for a metal's p."}, "notes": ["Our DFT code projects the states on free atoms' orbitals, made orthogonal by Löwdin's method, and our own script averages over energy, so counts and shares are approximate.", "A shell's centre is the mean energy of the middle 80% of its filled states, over all its element's atoms, and its marks are the means around their 10% and 90% points. Its count includes its share of the bonds, so a formally empty shell has one too.", "Energies are from the valence-band top, and states are counted down to −12 eV, or −17 for Cm 6d and Cl 3p. A shell may have gaps between its marks, so its centre is a mean and needn't be a level. Weight in a distant band can pull a mark far out, and the centre too.", "In reality the 5f states of Cm are much changed by spin–orbit coupling and by correlation, which are left out, so their figures are only a rough guide.", "The shares of the highest filled and the lowest empty state are means over any states that are degenerate with them. Those within 0.3 eV can differ, since a flatter band nearby can outweigh that state.", "The rest of the states lies in shells that aren't named, such as most elements' outer s, or in no orbital, as between the atoms. Most metals' empty p shells aren't projected on, so their neighbours' counts and shares take in part of that weight.", "The d shell of Cm is wide enough to take in part of the neighbours' states, so its weight in the filled states can be too high.", "The remaining notes are on the crystal's structure and ground state.", "Nearly all the compounds of Cm and Fr from which the hull is built are copies of like elements' compounds, so a missing competing phase is likelier than usual.", "The gap of a halide in r²SCAN+rVV10 is typically 25 to 35% too narrow, by our tests.", "With spin–orbit coupling a gap in r²SCAN+rVV10 is usually too narrow, so it needn't be nearer the real one than the gap without.", "r²SCAN+rVV10 can choose the wrong magnetic order, or give one to a crystal that really has none."], "caution": "The crystal's structure or ground state is in some doubt; see the notes after the results.", "values": {"filled_shells": {"Ag 4d": {"electrons_per_atom": 9.9, "centre_eV": -1.72, "lower_mark_eV": -3.5, "upper_mark_eV": -0.4}, "Cm 6d": {"electrons_per_atom": 1.8, "centre_eV": null, "lower_mark_eV": null, "upper_mark_eV": -1.9}, "Cm 5f": {"electrons_per_atom": 7.1, "centre_eV": -2.0, "lower_mark_eV": -2.9, "upper_mark_eV": -1.3}, "Cl 3p": {"electrons_per_atom": 5.5, "centre_eV": -2.51, "lower_mark_eV": -3.8, "upper_mark_eV": -1.3}}, "shares_within_0.3_eV_of_the_valence_band_top_percent": {"Ag 4d": 45, "Cl 3p": 43, "Cm 5f": 8, "Cm 6d": 1, "the rest": 3}, "shares_within_0.3_eV_of_the_conduction_band_bottom_percent": {"Cm 5f": 96, "Cl 3p": 1, "the rest": 3}, "shares_of_the_highest_filled_state_percent": {"Cl 3p": 48, "Ag 4d": 42, "Cm 5f": 9, "the rest": 2}, "shares_of_the_lowest_empty_state_percent": {"Cm 5f": 98, "the rest": 2}, "other_spins_edge_below_the_valence_band_top_eV": 0.25, "other_spins_edge_above_the_conduction_band_bottom_eV": 0.57, "top_and_bottom_have_opposite_spins": true}, "structure": {"cell": {"a": 10.779}, "sites": [["Fr", "8c", 0.25, 0.25, 0.25], ["Ag", "4a", 0, 0, 0], ["Cm", "4b", 0.5, 0.5, 0.5], ["Cl", "24e", 0.2509, 0, 0]], "relaxed_in": "r²SCAN+rVV10", "starting_structure": "a guess, made by putting other elements into another crystal's structure, with its cell estimated from like compounds, by learned potentials and a fit to DFT's volumes"}, "ground_state": {"method": "r²SCAN+rVV10", "program": "our DFT code", "energy_above_hull_meV_per_atom": 0, "magnetic_order": "ferromagnetic", "kind_of_order_is_decided_in_this_method": false}, "notes_on_the_results": {"notes": ["Part of Cm 6d lies far down, among the s bands, which pull its lower mark down to −14.7 eV, and can pull its centre too, which comes out at −5.26 eV, so neither is given as a value.", "The remaining notes are on the crystal's structure and ground state.", "The magnetic order is undecided, since the lowest states are too close to rank with confidence. The spins lie 7.6 Å or more apart and hardly couple, so they would be paramagnetic at all but the lowest temperatures."]}, "run_times": {"this_property": ["Our DFT code, r²SCAN+rVV10 single point with density of states (10 atoms, 4×4×4 k-mesh, 9×9×9 k-mesh for the density of states, spin-polarised): 45 s on 16 vCPUs (Intel Xeon)."]}}